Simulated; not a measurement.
{"material": "P-3m1 CaMg₂Bi₂(0001) on P6₃/mmc InSe(0001)", "family": "junctions of semiconductors and insulators", "design": {"substrate": "InSe", "film": "CaMg2Bi2", "fit": 1}, "method": "One abrupt interface between two stoichiometric slabs in vacuum, at 0 K, with the film strained to the substrate. Indices are on the axes of each space group's standard setting. Each crystal was relaxed beforehand in r²SCAN+rVV10 in VASP. The learned potential PET-MAD ranked its faces and endings, and with D3 chose the arrangement, and but for magnetic metals and some other magnets set the film's thinning and inner displacements and each slab's far face, which DFT holds as they are. r²SCAN+rVV10 in our DFT code (PAW, 480 eV, dipole correction) relaxed up to 6 Å on each side of the interface, and the same atoms of each slab alone, for up to three pairs of endings. The values are those of the pair with the highest work of separation less the cost of its two cuts, which is the potential's. Band edges are those of the unstrained bulk crystals in HSE06, plus any spin–orbit shift, lined up by the atoms' potentials in each slab's middle, and followed to the interface along any field there. The spin–orbit shifts of CaMg₂Bi₂ are HSE06's own, on that build. They're how far the whole zone's edges move, against the mean potential, when the coupling is turned on. The spin–orbit shifts of InSe are from r²SCAN in VASP.", "check_against_measurements": {"summary": "The valence offsets were compared with published measurements on 103 pairs, whatever face was measured, and the conduction offsets on 40, many of them derived from measured gaps. They were 0.91 and 0.93 eV off (root mean square). Half of the valence offsets were within 0.38 eV, but 19 missed by over 1 eV, and the worst by 3.9 eV. Sorted afterwards, those with a face that is said to be made neutral by a partly filled plane, or with a warning of a field, did no better than predicting no change, and those with a gap of over 6 eV were about 1.2 eV off. The work and the dipole are unchecked. About a fifth of the library was added after this comparison: most of its magnets, ordered alloys and semimetals, every crystal of over 24 atoms, and those with Pr, Nd or a noble gas.", "properties": {"valence offset": {"bar": "missed, with a mean error in a change of 0.92 eV, against a bar of 0.35 and 1.76 for predicting no change", "least_change_taken_as_resolved": "0.95 eV"}, "conduction offset": {"bar": "missed, with a mean error in a change of 0.70 eV, against a bar of 0.35 and 1.42 for predicting no change", "least_change_taken_as_resolved": "0.95 eV"}}}, "warnings": ["Nothing tests how far the two crystals would react in time, or whether this interface could be grown. Other faces, endings or oxygen contents can give very different values."], "caution": "Some of these results are doubtful; see the notes after them.", "substrate": {"formula": "InSe", "space_group": "P6_3/mmc", "lattice_lengths_A": [4.026, 4.026, 16.911], "face": "(0001)", "cells_in_the_ending": 1, "outer_planes_before_relaxing": "Se, In at 1.3 Å", "on_the_relaxed_bare_face": "each element's outermost atom lies at a depth of 0.0 Å for Se and 1.3 Å for In", "hse06_gap_eV": 1.12, "r2scan_rvv10_gap_without_spin_orbit_coupling_eV": 0.81, "spin_orbit_coupling_included": true, "bare_ionisation_energy_eV": 5.69, "bare_electron_affinity_eV": 4.57}, "film": {"formula": "CaMg2Bi2", "space_group": "P-3m1", "lattice_lengths_A": [4.734, 4.734, 7.651], "face": "(0001)", "cells_in_the_ending": 1, "outer_planes_before_relaxing": "Mg, Bi at 1.0 Å, Ca at 2.8 Å", "on_the_relaxed_bare_face": "each element's outermost atom lies at a depth of 0.0 Å for Mg, 0.7 Å for Bi and 2.7 Å for Ca", "note": "The lattice lengths are the unstrained crystal's, and the bare levels the strained film's.", "hse06_gap_eV": 0.5, "r2scan_rvv10_gap_without_spin_orbit_coupling_eV": 1.05, "spin_orbit_coupling_included": true, "bare_ionisation_energy_eV": 2.97, "bare_electron_affinity_eV": 2.47}, "fit": "3 cells of CaMg₂Bi₂(0001) on 4 of InSe(0001), with [01-10] along [11-20], in 56.1 Å² and 93 atoms; the film is strained by −1.8% and −1.8% in the plane and +1.2% along its normal", "values": {"valence_offset_eV": null, "conduction_offset_eV": null, "work_of_separation_J_per_m2": 0.34, "shortest_distance_across_A": 2.98, "interface_dipole_eV": null, "alignment": null}, "standard_errors": {"valence_offset_eV": null, "conduction_offset_eV": null, "interface_dipole_eV": null}, "definitions": {"valence_offset_eV": "The film's valence edge less the substrate's.", "conduction_offset_eV": "The film's conduction edge less the substrate's.", "work_of_separation_J_per_m2": "The energy to part the interface into two relaxed slabs, with the film still strained.", "shortest_distance_across_A": "The shortest distance between an atom of the substrate and one of the film.", "interface_dipole_eV": "How far joining raises the film's levels against the substrate's, from where a common vacuum level puts them.", "standard_errors": "Rough allowances for tied endings, a field in a slab, charge in r²SCAN's bands or a semimetal's gap on the k-mesh. They aren't statistical, and leave out the method's own error."}, "search": ["the learned potential PET-MAD, with D3's dispersion, relaxed 32 placings, and has a work of separation of 0.50 J/m² for this one", "InSe ends, before relaxing and in one cell of its face, in Se, In at 1.3 Å", "CaMg₂Bi₂ ends, before relaxing and in one cell of its face, in Mg, Bi at 1.0 Å, Ca at 2.8 Å"], "other_endings": [], "bonding": "shortest distance across 2.98 Å (Mg–Se, the film's atom first); contacts within 1.17 times their covalent radii and 0.7 Å of both atoms' shortest: Mg–Se 5.3 per nm² at 2.98–2.99 Å", "structure": {"cell_A": [[8.051, 0.0, 0.0], [-4.026, 6.973, 0.0], [0.0, 0.0, 60.48]], "symbols": "Se In In Se Se In In Se Se In In Se Se In In Se Se In In Se Se In In Se Se In In Se Se In In Se Se In In Se Se In In Se Se In In Se Se In In Se Mg Bi Ca Bi Mg Mg Bi Ca Bi Mg Mg Bi Ca Bi Mg Mg Bi Ca Bi Mg Mg Bi Ca Bi Mg Mg Bi Ca Bi Mg Mg Bi Ca Bi Mg Mg Bi Ca Bi Mg Mg Bi Ca Bi Mg", "substrate_atoms": 48, "positions_from_the_learned_potential_A": [[0.01, 2.33, 7.28], [2.02, 1.17, 8.55], [2.01, 1.16, 11.35], [0.0, 2.32, 12.62], [2.01, 1.16, 15.75], [0.0, 2.32, 17.01], [0.0, 2.32, 19.8], [2.01, 1.16, 21.07], [0.0, 2.32, 24.2], [2.02, 1.16, 25.45], [2.12, 1.09, 28.26], [0.09, 2.19, 29.56], [-2.01, 5.82, 7.28], [0.01, 4.66, 8.55], [0.0, 4.65, 11.35], [-2.01, 5.81, 12.62], [0.0, 4.65, 15.75], [-2.01, 5.81, 17.01], [-2.01, 5.81, 19.8], [0.0, 4.65, 21.07], [-2.01, 5.81, 24.2], [-0.01, 4.64, 25.45], [-0.08, 4.58, 28.26], [-2.0, 5.79, 29.65], [4.03, 2.33, 7.28], [6.04, 1.17, 8.55], [6.04, 1.16, 11.35], [4.03, 2.32, 12.62], [6.04, 1.16, 15.75], [4.03, 2.32, 17.01], [4.03, 2.32, 19.8], [6.04, 1.16, 21.07], [4.03, 2.32, 24.2], [6.04, 1.16, 25.45], [6.06, 1.14, 28.25], [4.1, 2.42, 29.56], [2.02, 5.82, 7.28], [4.03, 4.66, 8.55], [4.03, 4.65, 11.35], [2.01, 5.81, 12.62], [4.03, 4.65, 15.75], [2.01, 5.81, 17.01], [2.01, 5.81, 19.8], [4.03, 4.65, 21.07], [2.01, 5.81, 24.2], [4.02, 4.66, 25.45], [4.04, 4.73, 28.26], [1.89, 5.78, 29.56], [3.36, 1.15, 53.2], [0.67, 5.8, 52.5], [6.05, 1.15, 50.51], [3.36, 1.15, 48.63], [0.67, 5.8, 47.61], [3.36, 1.15, 45.66], [0.68, 5.8, 44.64], [6.04, 1.15, 42.77], [3.36, 1.15, 40.89], [0.67, 5.8, 39.87], [3.36, 1.15, 37.92], [0.68, 5.8, 36.92], [6.05, 1.15, 34.95], [3.32, 1.09, 33.18], [0.77, 5.8, 32.2], [-0.67, 3.48, 53.2], [0.67, 1.15, 52.5], [2.02, 3.48, 50.51], [-0.67, 3.47, 48.63], [0.67, 1.15, 47.61], [-0.67, 3.48, 45.66], [0.68, 1.15, 44.64], [2.02, 3.47, 42.77], [-0.67, 3.47, 40.89], [0.67, 1.15, 39.87], [-0.67, 3.48, 37.92], [0.67, 1.16, 36.91], [2.02, 3.47, 34.95], [-0.69, 3.53, 33.18], [0.62, 1.22, 32.19], [3.36, 5.8, 53.2], [4.7, 3.48, 52.5], [-2.01, 5.8, 50.51], [3.36, 5.8, 48.63], [4.7, 3.47, 47.61], [3.36, 5.8, 45.66], [4.7, 3.48, 44.64], [-2.01, 5.8, 42.77], [3.36, 5.8, 40.89], [4.7, 3.47, 39.87], [3.36, 5.8, 37.92], [4.7, 3.47, 36.92], [-2.01, 5.79, 35.04], [3.43, 5.79, 33.17], [4.66, 3.39, 32.2]], "relaxed_positions_A": [[0.01, 2.33, 7.28], [2.02, 1.17, 8.55], [2.01, 1.16, 11.35], [0.0, 2.32, 12.62], [2.01, 1.16, 15.75], [0.0, 2.32, 17.01], [0.0, 2.32, 19.8], [2.01, 1.16, 21.07], [0.0, 2.32, 24.2], [2.02, 1.16, 25.46], [2.08, 1.12, 28.25], [0.06, 2.25, 29.53], [-2.01, 5.82, 7.28], [0.01, 4.66, 8.55], [0.0, 4.65, 11.35], [-2.01, 5.81, 12.62], [0.0, 4.65, 15.75], [-2.01, 5.81, 17.01], [-2.01, 5.81, 19.8], [0.0, 4.65, 21.07], [-2.01, 5.81, 24.2], [-0.01, 4.64, 25.46], [-0.03, 4.62, 28.25], [-1.99, 5.8, 29.59], [4.03, 2.33, 7.28], [6.04, 1.17, 8.55], [6.04, 1.16, 11.35], [4.03, 2.32, 12.62], [6.04, 1.16, 15.75], [4.03, 2.32, 17.01], [4.03, 2.32, 19.8], [6.04, 1.16, 21.07], [4.03, 2.32, 24.2], [6.04, 1.16, 25.46], [6.05, 1.15, 28.25], [4.08, 2.38, 29.54], [2.02, 5.82, 7.28], [4.03, 4.66, 8.55], [4.03, 4.65, 11.35], [2.01, 5.81, 12.62], [4.03, 4.65, 15.75], [2.01, 5.81, 17.01], [2.01, 5.81, 19.8], [4.03, 4.65, 21.07], [2.01, 5.81, 24.2], [4.02, 4.66, 25.46], [4.05, 4.68, 28.25], [1.96, 5.79, 29.54], [3.36, 1.16, 53.23], [0.68, 5.8, 52.53], [6.05, 1.16, 50.55], [3.37, 1.15, 48.66], [0.68, 5.8, 47.64], [3.37, 1.16, 45.69], [0.68, 5.8, 44.67], [6.05, 1.15, 42.8], [3.37, 1.15, 40.92], [0.68, 5.8, 39.9], [3.37, 1.16, 37.95], [0.69, 5.8, 36.93], [6.05, 1.15, 35.03], [3.33, 1.1, 33.13], [0.74, 5.8, 32.28], [-0.66, 3.48, 53.23], [0.68, 1.16, 52.53], [2.03, 3.48, 50.55], [-0.66, 3.48, 48.66], [0.68, 1.15, 47.64], [-0.66, 3.48, 45.69], [0.68, 1.16, 44.67], [2.02, 3.48, 42.8], [-0.66, 3.48, 40.92], [0.68, 1.15, 39.9], [-0.66, 3.48, 37.95], [0.68, 1.16, 36.93], [2.02, 3.47, 35.04], [-0.69, 3.53, 33.14], [0.64, 1.21, 32.27], [3.36, 5.81, 53.23], [4.71, 3.48, 52.53], [-2.0, 5.8, 50.55], [3.37, 5.8, 48.66], [4.71, 3.48, 47.64], [3.37, 5.8, 45.69], [4.71, 3.48, 44.67], [-2.0, 5.8, 42.8], [3.37, 5.8, 40.92], [4.71, 3.48, 39.9], [3.37, 5.8, 37.95], [4.7, 3.47, 36.93], [-2.0, 5.8, 35.09], [3.42, 5.8, 33.13], [4.68, 3.42, 32.27]], "largest_force_eV_per_A": 0.016}, "notes_on_the_results": {"warnings": ["The slab of InSe carries a field. The values are less sure for that.", "The comparison with measurements had no search of the whole zone, and took every spin–orbit shift from r²SCAN, so it doesn't test how the edges of CaMg₂Bi₂ are found here."], "why_null": "Values of valence_offset_eV, conduction_offset_eV, interface_dipole_eV and alignment that aren't known to be sound are left out."}, "run_times": ["structure search with the learned potential PET-MAD and D3 (93 atoms): 79 s on 16 vCPUs (AMD EPYC).", "r²SCAN+rVV10 potentials and edges of a bulk crystal in our DFT code, 2 runs (5 to 8 atoms): 5 to 8 s each on 16 vCPUs (AMD EPYC, Intel Xeon).", "HSE06 band edges of a bulk crystal in our DFT code, 2 runs (5 to 8 atoms): 14 to 15 s each on 16 vCPUs (AMD EPYC, Intel Xeon).", "r²SCAN+rVV10 relaxation of a slab in our DFT code, 3 runs (45 to 93 atoms): 63 to 148 s each on 16 vCPUs (AMD EPYC, Intel Xeon).", "r²SCAN+rVV10 single point of a slab in our DFT code, 3 runs (45 to 93 atoms): 36 to 174 s each on 16 vCPUs (AMD EPYC).", "HSE06 band edges of InSe, at listed points and over the zone, in our DFT code (8 atoms): 12 s on 16 vCPUs (Intel Xeon).", "HSE06 band edges of CaMg₂Bi₂, at listed points and over the zone, in our DFT code (5 atoms): 13 s on 16 vCPUs (AMD EPYC).", "HSE06 band edges of CaMg₂Bi₂ over the zone, without and with spin–orbit coupling, each started from r²SCAN, in our DFT code (5 atoms): 109 s on 16 vCPUs (Intel Xeon)."]}